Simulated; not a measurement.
{"formula": "Cm6ReO12", "space_group": "R-3", "property": "effective masses", "method": {"name": "r²SCAN without spin–orbit coupling or phonons, as the bare bands' conductivity masses, averaged over each edge's carriers at 300 K", "program": "The DFT code and BoltzTraP2 26.3.1"}, "notes": ["A carrier's mass is the harmonic mean over directions.", "The distance to the next band is the least at one k-point, among the states within 0.1 eV of the edge.", "The masses are averaged over magnetic domains.", "The moments are held in their order, which a real crystal may have lost at 300 K. Another order, even of nearly the same energy, can halve or double a heavy mass.", "Values are capped at 50 mₑ. A heavier mass is only rough, and the interpolation's noise can make it far too light.", "In reality an actinide's 5f bands are much changed by spin–orbit coupling and by correlation, which are left out, so the figures for any edge that is made of them are only a rough guide.", "The remaining notes are on the crystal's structure and ground state.", "Nearly all the compounds of Cm from which the hull is built are copies of like elements' compounds, so a missing competing phase is likelier than usual.", "The magnetic orders were compared without spin–orbit coupling, which is strong on Re, and can change which is lowest.", "r²SCAN can choose the wrong magnetic order, or give one to a crystal that really has none."], "caution": "Some of these results are doubtful; see the notes after them.", "structure": {"cell": {"a": 10.062, "c": 9.592}, "sites": [["Cm", "18f", 0.0463, 0.2566, 0.6462], ["Re", "3a", 0, 0, 0], ["O", "18f", 0.0367, 0.2243, 0.4019], ["O", "18f", 0.0387, 0.1792, 0.8916]], "relaxed_in": "r²SCAN", "starting_structure": "a guess, made by putting other elements into another crystal's structure, with its cell estimated from like compounds, by learned potentials and a fit to DFT's volumes"}, "values": {"electron_mass_mₑ": 28, "electron_masses_by_direction_mₑ": {"in the ab plane": 25, "along c": 34}, "electron_density_of_states_mass_mₑ": 9.2, "effective_density_of_conduction_states_at_300_K_per_cm3": 7e+20, "distance_to_the_next_conduction_band_of_its_spin_eV": 0.04, "hole_mass_mₑ": 50, "hole_masses_by_direction_mₑ": {"in the ab plane": 48, "along c": "over 50"}, "hole_density_of_states_mass_mₑ": 16, "effective_density_of_valence_states_at_300_K_per_cm3": 1.6e+21, "distance_to_the_next_valence_band_of_its_spin_eV": 0.37}, "ground_state": {"method": "r²SCAN", "program": "dft", "energy_above_hull_meV_per_atom": 5, "magnetic_order": "antiferromagnetic"}, "notes_on_the_results": {"notes": ["Holes: 47.9 mₑ in the ab plane and 53 along c, with a harmonic mean of 49.6. Their density-of-states mass, with all bands and valleys, is 16.3 mₑ. At the edge's own wavevector, the next band of its spin lies 0.58 eV lower. Among the states within 0.1 eV of the edge, that vertical distance falls to about 0.37 eV.", "The gap of these bands, 0.65 eV, is well under HSE06's, 1.84, so their edges may be other states than the real ones, or have other shapes.", "The magnetic cell is twice as large as the crystal's primitive cell. That folds the bands, so the next band can be the same one, brought from another wavevector.", "The remaining notes are on the crystal's structure and ground state.", "In its magnetic order, a distortion strains the crystal by up to 0.7% and shifts atoms by up to 0.07 Å, which is averaged out in the structure that is given.", "The ground state's band edges weren't searched for again with spin–orbit coupling, so its gap with that may be too wide.", "Without a U, the gap in r²SCAN of a compound with moments on an open d shell can be several times too narrow."], "on_the_method": {"known_error": "We have no test on magnets or on bands as narrow as its electrons' and holes', whose masses depend strongly on the functional, and whose real carriers often hop as small polarons."}}, "run_times": {"this_property": ["r²SCAN single point with band energies, 7 runs (38 atoms, 80 k-points, spin-polarised): from 5.1 min (bands at 58 k-points) to 16 min (bands at 160 k-points) on 16 vCPUs (Intel Xeon), summing to 74 min.", "BoltzTraP2, band interpolation and Boltzmann transport (38 atoms, 12 bands, 99 irreducible k-points): 3 s on 4 vCPUs (AMD EPYC).", "Together these used 20 vCPU-hours."]}}